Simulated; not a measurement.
{"formula": "GaNb2S4", "space_group": "Imm2", "property": "Bader charges", "method": {"name": "r²SCAN, with Bader's analysis of the density", "program": "our DFT code", "known_error": "In our tests on over 100 crystals, our DFT code's and VASP's mean charges of an element differed by 0.01 e in the median, and by about 0.3 e at most, in perchlorates, where our DFT code's match a calculation with all the electrons."}, "notes": ["A Bader charge is not an oxidation state: in a salt it's usually smaller, and in an alloy it also counts how the atoms share the space.", "Our own script averages the atoms' charges, and gives any maximum of the density on a bond between two like atoms of a non-metal or metalloid to those atoms.", "Electrons between the atoms, as in an electride, count as an atom's unless the density has a maximum there."], "structure": {"cell": {"a": 3.362, "b": 14.882, "c": 5.807}, "sites": [["Ga", "2a", 0, 0, 0], ["Nb", "4d", 0, 0.2518, 0.0238], ["S", "4d", 0, 0.1452, 0.693], ["S", "4d", 0, 0.3538, 0.6875]], "relaxed_in": "r²SCAN", "starting_structure": "a guess, made by putting other elements into a structure that a learned potential had relaxed, and scaling its cell"}, "values": {"mean_charges_e": {"Ga": 0.69, "Nb": 1.63, "S": -0.99}, "mean_basin_volumes_Å3": {"Ga": 21.6, "Nb": 13.0, "S": 23.8}}, "ground_state": {"method": "r²SCAN", "program": "our DFT code", "energy_above_hull_meV_per_atom": 98, "magnetic_order": "none"}, "run_times": {"this_property": ["Our DFT code, r²SCAN single point with Bader charges (7 atoms, 768 k-points): 31 s on 4 vCPUs (AMD EPYC)."]}}